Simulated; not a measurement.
{"formula": "TiV4S8", "space_group": "P6_3/mmc", "property": "Bader charges", "method": {"name": "r²SCAN, with Bader's analysis of the density", "program": "our DFT code", "known_error": "In our tests on over 100 crystals, our DFT code's and VASP's mean charges of an element differed by 0.01 e in the median, and by about 0.3 e at most, in perchlorates, where our DFT code's match a calculation with all the electrons."}, "notes": ["Sites are numbered by element in the order of the structure's list, and are given only where an element's atoms differ by 0.05 e or more.", "A range is over the atoms of one site, which the magnetic order or its distortion makes unlike.", "A Bader charge is not an oxidation state: in a salt it's usually smaller, and in an alloy it also counts how the atoms share the space.", "Our own script averages the atoms' charges, and gives any maximum of the density on a bond between two like atoms of a non-metal or metalloid to those atoms.", "Electrons between the atoms, as in an electride, count as an atom's unless the density has a maximum there.", "The remaining notes are on the crystal's structure and ground state.", "Without a U, r²SCAN can turn an insulating sulfide or selenide with moments into a metal, as r²SCAN did GaV₄S₈ in our tests, though most such metals had no gap in HSE06 either."], "caution": "The crystal's structure or ground state is in some doubt; see the notes after the results.", "structure": {"cell": {"a": 6.432, "c": 12.065}, "sites": [["Ti", "2a", 0, 0, 0], ["V", "2b", 0, 0, 0.25], ["V", "6h", 0.4929, 0.9858, 0.25], ["S", "4f", "1/3", "2/3", 0.1263], ["S", "12k", 0.1671, 0.3342, 0.6292]], "relaxed_in": "r²SCAN", "starting_structure": "a guess, made by putting other elements into another crystal's structure, and relaxing or resizing it with learned potentials"}, "values": {"mean_charges_e": {"Ti": 1.75, "V": 1.42, "S": -0.93}, "charges_of_unlike_sites_e": {"Ti": {"from": 1.72, "to": 1.78}, "S1": -0.82, "S2": -0.96}, "mean_basin_volumes_Å3": {"Ti": 9.3, "V": 9.3, "S": 21.2}}, "ground_state": {"method": "r²SCAN", "program": "our DFT code", "energy_above_hull_meV_per_atom": 76, "magnetic_order": "ferrimagnetic", "kind_of_order_is_decided_in_this_method": false}, "notes_on_the_results": {"notes": ["The remaining notes are on the crystal's structure and ground state.", "DFT often gives a metal weak moments that the real one lacks, so this one's may not be real.", "In its magnetic order, a distortion shifts atoms by up to 0.02 Å, which is averaged out in the structure that is given."]}, "run_times": {"this_property": ["Our DFT code, r²SCAN single point with Bader charges (26 atoms, 243 k-points, spin-polarised): 5.6 min on 16 vCPUs (AMD EPYC)."]}}